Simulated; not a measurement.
{"material": "Fm-3m PbSe(100) on I-42m Ag₂BaGeS₄(001)", "family": "junctions of semiconductors and insulators", "design": {"substrate": "Ag2BaGeS4", "film": "PbSe", "fit": 1}, "method": "One abrupt interface between two stoichiometric slabs in vacuum, at 0 K, with the film strained to the substrate. Indices are on the axes of each space group's standard setting. Each crystal was relaxed beforehand in r²SCAN+rVV10 in VASP. The learned potential PET-MAD ranked its faces and endings, and with D3 chose the arrangement, and but for magnetic metals and some other magnets set the film's thinning and inner displacements and each slab's far face, which DFT holds as they are. r²SCAN+rVV10 in our DFT code (PAW, 480 eV, dipole correction) relaxed up to 6 Å on each side of the interface, and the same atoms of each slab alone, for up to three pairs of endings. The values are those of the pair with the highest work of separation less the cost of its two cuts, which is the potential's less what the bare slabs gain in DFT. Band edges are those of the unstrained bulk crystals in HSE06, plus any spin–orbit shift, lined up by the atoms' potentials in each slab's middle, and followed to the interface along any field there. The spin–orbit shifts of PbSe are HSE06's own, on that build. They're how far the whole zone's edges move, against the mean potential, when the coupling is turned on. The spin–orbit shifts of Ag₂BaGeS₄ are from r²SCAN in VASP. For Ag₂BaGeS₄, VASP's first run ended with a residual of over 0.02 in its density, so the shifts are a second's, which left the kinetic energy's density unmixed.", "check_against_measurements": {"summary": "The valence offsets were compared with published measurements on 103 pairs, whatever face was measured, and the conduction offsets on 40, many of them derived from measured gaps. They were 0.91 and 0.93 eV off (root mean square). Half of the valence offsets were within 0.38 eV, but 19 missed by over 1 eV, and the worst by 3.9 eV. Sorted afterwards, those with a face that is said to be made neutral by a partly filled plane, or with a warning of a field, did no better than predicting no change, and those with a gap of over 6 eV were about 1.2 eV off. The work and the dipole are unchecked. About a fifth of the library was added after this comparison: most of its magnets, ordered alloys and semimetals, every crystal of over 24 atoms, and those with Pr, Nd or a noble gas.", "properties": {"valence offset": {"bar": "missed, with a mean error in a change of 0.92 eV, against a bar of 0.35 and 1.76 for predicting no change", "least_change_taken_as_resolved": "0.95 eV"}, "conduction offset": {"bar": "missed, with a mean error in a change of 0.70 eV, against a bar of 0.35 and 1.42 for predicting no change", "least_change_taken_as_resolved": "0.95 eV"}}}, "known_limit": "Our DFT code often warns that a k-mesh, which is shifted off Γ, lacks the crystal's symmetry. For 107 bulk crystals with that warning, the HSE06 gaps were within 0.1 eV of VASP's. Its effect on the slabs is untested.", "warnings": ["Nothing tests how far the two crystals would react in time, or whether this interface could be grown. Other faces, endings or oxygen contents can give very different values."], "caution": "Some of these results are doubtful; see the notes after them.", "substrate": {"formula": "Ag2BaGeS4", "space_group": "I-42m", "lattice_lengths_A": [6.813, 6.813, 8.001], "face": "(001)", "cells_in_the_ending": 1, "outer_planes_before_relaxing": "Ag, S₂ at 0.7 Å, BaGe at 2.0 Å (the cut goes through a plane of Ag₂, and leaves it partly filled, with Ag)", "on_the_relaxed_bare_face": "each element's outermost atom lies at a depth of 0.0 Å for S, 0.1 Å for Ag, 1.2 Å for Ge and 1.4 Å for Ba", "hse06_gap_eV": 1.63, "r2scan_rvv10_gap_without_spin_orbit_coupling_eV": 0.98, "spin_orbit_coupling_included": true, "bare_ionisation_energy_eV": 5.38, "bare_electron_affinity_eV": 3.75}, "film": {"formula": "PbSe", "space_group": "Fm-3m", "lattice_lengths_A": [6.145, 6.145, 6.145], "face": "(100)", "cells_in_the_ending": 1, "outer_planes_before_relaxing": "PbSe, PbSe at 3.1 Å", "on_the_relaxed_bare_face": "each element's outermost atom lies at a depth of 0.0 Å for Se and 0.1 Å for Pb", "note": "The lattice lengths are the unstrained crystal's, and the bare levels the strained film's.", "hse06_gap_eV": 0.15, "r2scan_rvv10_gap_without_spin_orbit_coupling_eV": 0.57, "spin_orbit_coupling_included": true, "bare_ionisation_energy_eV": 4.5, "bare_electron_affinity_eV": 4.35}, "fit": "5 cells of PbSe(100) on 2 of Ag₂BaGeS₄(001), with [031] along [1-10], in 92.8 Å² and 176 atoms; the film is strained by −0.8% and −0.8% in the plane and +0.5% along its normal", "values": {"valence_offset_eV": 0.54, "conduction_offset_eV": -0.94, "work_of_separation_J_per_m2": 0.39, "shortest_distance_across_A": 2.95, "interface_dipole_eV": -0.34, "alignment": "straddling (type I), with the lower conduction edge in PbSe and the higher valence edge in PbSe"}, "standard_errors": {}, "definitions": {"valence_offset_eV": "The film's valence edge less the substrate's.", "conduction_offset_eV": "The film's conduction edge less the substrate's.", "work_of_separation_J_per_m2": "The energy to part the interface into two relaxed slabs, with the film still strained.", "shortest_distance_across_A": "The shortest distance between an atom of the substrate and one of the film.", "interface_dipole_eV": "How far joining raises the film's levels against the substrate's, from where a common vacuum level puts them."}, "search": ["the learned potential PET-MAD, with D3's dispersion, relaxed 32 placings, and has a work of separation of 0.41 J/m² for this one", "Ag₂BaGeS₄ ends, before relaxing and in one cell of its face, in Ag, S₂ at 0.7 Å, BaGe at 2.0 Å (the cut goes through a plane of Ag₂, and leaves it partly filled, with Ag)", "PbSe ends, before relaxing and in one cell of its face, in PbSe, PbSe at 3.1 Å"], "other_endings": [], "bonding": "shortest distance across 2.95 Å (Se–Ag, the film's atom first); contacts within 1.17 times their covalent radii and 0.7 Å of both atoms' shortest: Se–Ag 2.2 per nm² at 2.95 Å, Pb–Ag 2.2 per nm² at 3.26–3.27 Å", "structure": {"cell_A": [[6.813, 6.813, 0.0], [-6.813, 6.813, 0.0], [0.0, 0.0, 60.48]], "symbols": "Ag S S Ba Ge S S Ag Ag S S Ba Ge S S Ag Ag S S Ba Ge S S Ag Ag S S Ba Ge S S Ag Ag S S Ba Ge S S Ag Ag S S Ba Ge S S Ag Ag S S Ba Ge S S Ag Ag S S Ba Ge S S Ag Ag S S Ba Ge S S Ag Ag S S Ba Ge S S Ag Ag S S Ba Ge S S Ag Ag S S Ba Ge S S Ag Pb Se Pb Se Pb Se Pb Se Pb Se Pb Se Pb Se Pb Se Pb Se Pb Se Pb Se Pb Se Pb Se Pb Se Pb Se Pb Se Pb Se Pb Se Pb Se Pb Se Pb Se Pb Se Pb Se Pb Se Pb Se Pb Se Pb Se Pb Se Pb Se Pb Se Pb Se Pb Se Pb Se Pb Se Pb Se Pb Se Pb Se Pb Se Pb Se Pb Se", "substrate_atoms": 96, "positions_from_the_learned_potential_A": [[-0.01, 3.42, 6.81], [-1.28, 12.24, 6.71], [1.26, 1.41, 6.72], [3.41, 3.41, 8.15], [-0.01, 0.01, 7.89], [-1.31, 8.07, 9.22], [1.31, 5.57, 9.2], [-3.41, 6.81, 10.02], [-0.0, 10.23, 9.91], [2.09, 2.12, 10.79], [-2.1, 11.51, 10.79], [0.0, 0.0, 12.02], [3.41, 3.41, 12.02], [2.11, 4.7, 13.27], [-2.11, 8.93, 13.27], [0.0, 3.41, 14.02], [-3.41, 6.81, 14.02], [5.52, 5.52, 14.77], [1.29, 1.29, 14.77], [3.41, 3.41, 16.02], [0.0, 0.0, 16.02], [-1.29, 8.11, 17.27], [1.29, 5.52, 17.27], [-3.41, 6.81, 18.02], [0.0, 3.41, 18.02], [2.11, 2.11, 18.77], [-2.11, 11.51, 18.77], [0.0, 0.0, 20.02], [3.41, 3.41, 20.02], [2.11, 4.7, 21.27], [-2.11, 8.93, 21.27], [0.0, 3.41, 22.02], [-3.41, 6.81, 22.02], [5.52, 5.52, 22.77], [1.29, 1.29, 22.77], [3.41, 3.41, 24.02], [0.0, 0.0, 24.02], [-1.31, 8.1, 25.27], [1.31, 5.52, 25.27], [-3.42, 6.83, 26.23], [0.02, 3.4, 25.92], [2.09, 2.15, 26.88], [-2.09, 11.47, 26.89], [-0.0, 13.62, 27.94], [-3.4, 10.21, 28.17], [2.1, 4.81, 29.3], [-2.09, 8.8, 29.29], [-3.33, 6.72, 29.52], [-0.01, 10.23, 6.81], [-1.28, 5.43, 6.71], [1.26, 8.23, 6.72], [-3.41, 3.41, 8.15], [-0.01, 6.82, 7.89], [5.5, 8.07, 9.22], [-5.5, 5.57, 9.2], [3.4, 6.81, 10.02], [-0.0, 3.41, 9.91], [2.09, 8.93, 10.79], [-2.1, 4.7, 10.79], [0.0, 6.81, 12.02], [-3.41, 3.41, 12.02], [-4.7, 4.7, 13.27], [-2.11, 2.11, 13.27], [-0.0, 10.22, 14.02], [3.41, 6.81, 14.02], [-1.29, 5.52, 14.77], [1.29, 8.11, 14.77], [-3.41, 3.41, 16.02], [0.0, 6.81, 16.02], [-1.29, 1.29, 17.27], [1.29, 12.33, 17.27], [3.41, 6.81, 18.02], [-0.0, 10.22, 18.02], [2.11, 8.93, 18.77], [-2.11, 4.7, 18.77], [0.0, 6.81, 20.02], [-3.41, 3.41, 20.02], [2.11, 11.51, 21.27], [-2.11, 2.11, 21.27], [-0.0, 10.22, 22.02], [3.41, 6.81, 22.02], [-1.29, 5.52, 22.77], [1.29, 8.11, 22.77], [-3.41, 3.41, 24.02], [0.0, 6.81, 24.02], [5.51, 8.09, 25.29], [-5.51, 5.53, 25.29], [3.42, 6.78, 26.22], [-0.02, 10.23, 25.92], [2.09, 8.94, 26.77], [-2.08, 4.68, 26.78], [0.0, 6.81, 27.89], [3.4, 10.21, 28.03], [-4.68, 4.72, 29.29], [4.68, 8.9, 29.28], [3.32, 6.89, 29.51], [-0.67, 2.02, 53.75], [-4.77, 7.48, 53.77], [-4.77, 7.48, 50.86], [-0.68, 2.03, 50.85], [-0.68, 2.03, 47.66], [-4.77, 7.48, 47.66], [-4.77, 7.48, 44.57], [-0.68, 2.03, 44.57], [-0.68, 2.03, 41.48], [-4.77, 7.48, 41.48], [-4.77, 7.48, 38.4], [-0.68, 2.03, 38.4], [-0.69, 2.05, 35.21], [-4.75, 7.46, 35.25], [-4.78, 7.49, 32.36], [-0.63, 1.98, 32.34], [-2.04, 6.1, 53.75], [0.68, 4.75, 53.77], [0.68, 4.75, 50.86], [-2.05, 6.12, 50.85], [-2.04, 6.12, 47.66], [0.68, 4.75, 47.66], [0.68, 4.75, 44.57], [-2.04, 6.12, 44.57], [-2.04, 6.12, 41.48], [0.68, 4.75, 41.48], [0.68, 4.75, 38.4], [-2.04, 6.12, 38.4], [-2.03, 6.07, 35.15], [0.69, 4.76, 35.24], [0.75, 4.69, 32.24], [-1.98, 6.09, 32.17], [2.05, 7.47, 53.75], [4.77, 6.12, 53.77], [4.77, 6.11, 50.86], [2.04, 7.48, 50.85], [2.05, 7.48, 47.66], [4.77, 6.12, 47.66], [4.77, 6.12, 44.57], [2.05, 7.48, 44.57], [2.05, 7.48, 41.48], [4.77, 6.12, 41.48], [4.77, 6.12, 38.4], [2.05, 7.48, 38.4], [2.04, 7.51, 35.15], [4.76, 6.12, 35.24], [4.76, 6.09, 32.35], [2.0, 7.5, 32.17], [0.69, 11.55, 53.75], [3.4, 10.2, 53.77], [3.41, 10.2, 50.86], [0.68, 11.57, 50.85], [0.68, 11.57, 47.66], [3.41, 10.2, 47.66], [3.41, 10.2, 44.57], [0.68, 11.57, 44.57], [0.68, 11.57, 41.48], [3.41, 10.2, 41.48], [3.41, 10.2, 38.4], [0.68, 11.57, 38.4], [0.7, 11.52, 35.22], [3.41, 10.2, 35.15], [3.39, 10.2, 32.01], [0.64, 11.59, 32.35], [-3.4, 10.19, 53.75], [-0.68, 8.84, 53.77], [-0.68, 8.84, 50.86], [-3.41, 10.2, 50.85], [-3.4, 10.2, 47.66], [-0.68, 8.84, 47.66], [-0.68, 8.84, 44.57], [-3.4, 10.2, 44.57], [-3.4, 10.2, 41.48], [-0.68, 8.84, 41.48], [-0.68, 8.84, 38.4], [-3.4, 10.2, 38.4], [-3.4, 10.2, 35.29], [-0.69, 8.82, 35.24], [-0.76, 8.89, 32.24], [-3.4, 10.2, 32.45]], "relaxed_positions_A": [[-0.01, 3.42, 6.81], [-1.28, 12.24, 6.71], [1.26, 1.41, 6.72], [3.41, 3.41, 8.15], [-0.01, 0.01, 7.89], [-1.31, 8.07, 9.22], [1.31, 5.57, 9.2], [-3.41, 6.81, 10.02], [-0.0, 10.23, 9.91], [2.09, 2.12, 10.79], [-2.1, 11.51, 10.79], [0.0, 0.0, 12.02], [3.41, 3.41, 12.02], [2.11, 4.7, 13.27], [-2.11, 8.93, 13.27], [0.0, 3.41, 14.02], [-3.41, 6.81, 14.02], [5.52, 5.52, 14.77], [1.29, 1.29, 14.77], [3.41, 3.41, 16.02], [0.0, 0.0, 16.02], [-1.29, 8.11, 17.27], [1.29, 5.52, 17.27], [-3.41, 6.81, 18.02], [0.0, 3.41, 18.02], [2.11, 2.11, 18.77], [-2.11, 11.51, 18.77], [0.0, 0.0, 20.02], [3.41, 3.41, 20.02], [2.11, 4.7, 21.27], [-2.11, 8.93, 21.27], [0.0, 3.41, 22.02], [-3.41, 6.81, 22.02], [5.52, 5.52, 22.77], [1.29, 1.29, 22.77], [3.41, 3.41, 24.02], [0.0, 0.0, 24.02], [-1.3, 8.1, 25.27], [1.3, 5.52, 25.27], [-3.42, 6.85, 26.27], [-0.01, 3.4, 25.9], [2.08, 2.16, 26.84], [-2.08, 11.46, 26.84], [0.0, 13.62, 27.99], [-3.4, 10.21, 28.14], [2.14, 4.84, 29.27], [-2.14, 8.77, 29.27], [-3.34, 6.67, 29.51], [-0.01, 10.23, 6.81], [-1.28, 5.43, 6.71], [1.26, 8.23, 6.72], [-3.41, 3.41, 8.15], [-0.01, 6.82, 7.89], [5.5, 8.07, 9.22], [-5.5, 5.57, 9.2], [3.4, 6.81, 10.02], [-0.0, 3.41, 9.91], [2.09, 8.93, 10.79], [-2.1, 4.7, 10.79], [0.0, 6.81, 12.02], [-3.41, 3.41, 12.02], [-4.7, 4.7, 13.27], [-2.11, 2.11, 13.27], [0.0, 10.22, 14.02], [3.41, 6.81, 14.02], [-1.29, 5.52, 14.77], [1.29, 8.11, 14.77], [-3.41, 3.41, 16.02], [0.0, 6.81, 16.02], [-1.29, 1.29, 17.27], [1.29, 12.33, 17.27], [3.41, 6.81, 18.02], [0.0, 10.22, 18.02], [2.11, 8.93, 18.77], [-2.11, 4.7, 18.77], [0.0, 6.81, 20.02], [-3.41, 3.41, 20.02], [2.11, 11.51, 21.27], [-2.11, 2.11, 21.27], [0.0, 10.22, 22.02], [3.41, 6.81, 22.02], [-1.29, 5.52, 22.77], [1.29, 8.11, 22.77], [-3.41, 3.41, 24.02], [0.0, 6.81, 24.02], [5.52, 8.09, 25.28], [-5.52, 5.53, 25.28], [3.42, 6.77, 26.28], [0.01, 10.22, 25.9], [2.11, 8.92, 26.75], [-2.11, 4.71, 26.75], [0.0, 6.81, 27.95], [3.4, 10.22, 28.02], [-4.72, 4.68, 29.26], [4.71, 8.94, 29.26], [3.34, 6.94, 29.51], [-0.68, 2.01, 53.69], [-4.77, 7.47, 53.71], [-4.77, 7.47, 50.8], [-0.69, 2.02, 50.79], [-0.68, 2.02, 47.6], [-4.77, 7.47, 47.6], [-4.77, 7.47, 44.51], [-0.68, 2.02, 44.51], [-0.68, 2.02, 41.42], [-4.77, 7.47, 41.42], [-4.77, 7.47, 38.34], [-0.68, 2.02, 38.34], [-0.69, 2.04, 35.2], [-4.76, 7.45, 35.2], [-4.78, 7.5, 32.32], [-0.63, 1.97, 32.28], [-2.04, 6.1, 53.69], [0.68, 4.75, 53.71], [0.68, 4.74, 50.8], [-2.05, 6.11, 50.79], [-2.04, 6.11, 47.6], [0.68, 4.75, 47.6], [0.68, 4.75, 44.51], [-2.04, 6.11, 44.51], [-2.04, 6.11, 41.42], [0.68, 4.75, 41.42], [0.68, 4.75, 38.34], [-2.04, 6.11, 38.34], [-2.03, 6.08, 35.15], [0.69, 4.76, 35.2], [0.74, 4.69, 32.23], [-1.98, 6.08, 32.07], [2.05, 7.46, 53.69], [4.76, 6.11, 53.71], [4.77, 6.11, 50.8], [2.04, 7.47, 50.79], [2.04, 7.47, 47.6], [4.77, 6.11, 47.6], [4.77, 6.11, 44.51], [2.04, 7.47, 44.51], [2.04, 7.47, 41.42], [4.77, 6.11, 41.42], [4.77, 6.11, 38.34], [2.04, 7.47, 38.34], [2.03, 7.5, 35.15], [4.75, 6.12, 35.2], [4.77, 6.07, 32.32], [1.97, 7.49, 32.07], [0.69, 11.55, 53.69], [3.4, 10.2, 53.71], [3.41, 10.19, 50.8], [0.68, 11.56, 50.79], [0.68, 11.56, 47.6], [3.41, 10.2, 47.6], [3.41, 10.2, 44.51], [0.68, 11.56, 44.51], [0.68, 11.56, 41.42], [3.41, 10.2, 41.42], [3.41, 10.2, 38.34], [0.68, 11.56, 38.34], [0.69, 11.53, 35.2], [3.41, 10.19, 35.1], [3.41, 10.2, 32.03], [0.63, 11.6, 32.28], [-3.4, 10.18, 53.69], [-0.69, 8.83, 53.71], [-0.68, 8.83, 50.8], [-3.41, 10.2, 50.79], [-3.41, 10.2, 47.6], [-0.68, 8.83, 47.6], [-0.68, 8.83, 44.51], [-3.41, 10.2, 44.51], [-3.41, 10.2, 41.42], [-0.68, 8.83, 41.42], [-0.68, 8.83, 38.34], [-3.41, 10.2, 38.34], [-3.41, 10.19, 35.25], [-0.69, 8.81, 35.2], [-0.74, 8.89, 32.23], [-3.41, 10.19, 32.39]], "largest_force_eV_per_A": 0.045}, "notes_on_the_results": {"warnings": ["Ag₂BaGeS₄'s bare levels, and so the dipole, are those of its partly filled plane, and may be far from a real surface's. So may the line-up, where the crystals hardly bond.", "Spin–orbit coupling may close or invert PbSe's gap, so its edges may be out by a few tenths of an eV.", "The comparison with measurements had no search of the whole zone, and took every spin–orbit shift from r²SCAN, so it doesn't test how the edges of PbSe are found here."]}, "run_times": ["structure search with the learned potential PET-MAD and D3 (176 atoms): 197 s on 16 vCPUs (AMD EPYC).", "r²SCAN+rVV10 potentials and edges of a bulk crystal in our DFT code, 2 runs (2 to 8 atoms): 4 to 5 s each on 16 vCPUs (AMD EPYC).", "HSE06 band edges of a bulk crystal in our DFT code, 2 runs (2 to 8 atoms): 6 to 12 s each on 16 vCPUs (AMD EPYC).", "r²SCAN+rVV10 relaxation of a slab in our DFT code, 3 runs (80 to 176 atoms): 36 to 597 s each on 16 vCPUs (AMD EPYC, Intel Xeon).", "r²SCAN+rVV10 single point of a slab in our DFT code, 3 runs (80 to 176 atoms): 34 to 304 s each on 16 vCPUs (AMD EPYC, Intel Xeon).", "HSE06 band edges of Ag₂BaGeS₄, at listed points and over the zone, in our DFT code (8 atoms): 15 s on 16 vCPUs (AMD EPYC).", "HSE06 band edges of PbSe, at listed points and over the zone, in our DFT code (2 atoms): 9 s on 16 vCPUs (Intel Xeon).", "HSE06 band edges of PbSe over the zone, without and with spin–orbit coupling, each started from r²SCAN, in our DFT code (2 atoms): 41 s on 16 vCPUs (Intel Xeon)."]}